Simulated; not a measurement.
{"material": "Pm-3m SrTiO₃(110) on F-43m GaN(110)", "family": "junctions of semiconductors and insulators", "design": {"substrate": "GaN F-43m", "film": "SrTiO3", "fit": 1}, "method": "One abrupt interface between two stoichiometric slabs in vacuum, at 0 K, with the film strained to the substrate. Indices are on the axes of each space group's standard setting. Each crystal was relaxed beforehand in r²SCAN+rVV10 in VASP. The learned potential PET-MAD ranked its faces and endings, and with D3 chose the arrangement, and but for magnetic metals and some other magnets set the film's thinning and inner displacements and each slab's far face, which DFT holds as they are. r²SCAN+rVV10 in our DFT code (PAW, 480 eV, dipole correction) relaxed up to 6 Å on each side of the interface, and the same atoms of each slab alone, for up to three pairs of endings. The values are those of the pair with the highest work of separation less the cost of its two cuts, which is the potential's less what the bare slabs gain in DFT. Band edges are those of the unstrained bulk crystals in HSE06, plus any spin–orbit shift from r²SCAN in VASP, lined up by the atoms' potentials in each slab's middle, and followed to the interface along any field there.", "check_against_measurements": {"summary": "The valence offsets were compared with published measurements on 103 pairs, whatever face was measured, and the conduction offsets on 40, many of them derived from measured gaps. They were 0.91 and 0.93 eV off (root mean square). Half of the valence offsets were within 0.38 eV, but 19 missed by over 1 eV, and the worst by 3.9 eV. Sorted afterwards, those with a face that is said to be made neutral by a partly filled plane, or with a warning of a field, did no better than predicting no change, and those with a gap of over 6 eV were about 1.2 eV off. The work and the dipole are unchecked. About a fifth of the library was added after this comparison: most of its magnets, ordered alloys and semimetals, every crystal of over 24 atoms, and those with Pr, Nd or a noble gas.", "properties": {"valence offset": {"bar": "missed, with a mean error in a change of 0.92 eV, against a bar of 0.35 and 1.76 for predicting no change", "least_change_taken_as_resolved": "0.95 eV"}, "conduction offset": {"bar": "missed, with a mean error in a change of 0.70 eV, against a bar of 0.35 and 1.42 for predicting no change", "least_change_taken_as_resolved": "0.95 eV"}}}, "known_limit": "Our DFT code often warns that a k-mesh, which is shifted off Γ, lacks the crystal's symmetry. For 107 bulk crystals with that warning, the HSE06 gaps were within 0.1 eV of VASP's. Its effect on the slabs is untested.", "warnings": ["Nothing tests how far the two crystals would react in time, or whether this interface could be grown. Other faces, endings or oxygen contents can give very different values."], "caution": "Some of these results are doubtful; see the notes after them.", "substrate": {"formula": "GaN", "space_group": "F-43m", "lattice_lengths_A": [4.497, 4.497, 4.497], "face": "(110)", "cells_in_the_ending": 1, "outer_planes_before_relaxing": "GaN, GaN at 1.6 Å", "on_the_relaxed_bare_face": "each element's outermost atom lies at a depth of 0.0 Å for N and 0.2 Å for Ga", "hse06_gap_eV": 3.0, "r2scan_rvv10_gap_without_spin_orbit_coupling_eV": 2.14, "spin_orbit_coupling_included": true, "bare_ionisation_energy_eV": 6.66, "bare_electron_affinity_eV": 3.66}, "film": {"formula": "SrTiO3", "space_group": "Pm-3m", "lattice_lengths_A": [3.902, 3.902, 3.902], "face": "(110)", "cells_in_the_ending": 1, "outer_planes_before_relaxing": "O, SrTiO at 1.4 Å, O₂ at 2.8 Å (the cut goes through a plane of O₂, and leaves it partly filled, with O)", "on_the_relaxed_bare_face": "each element's outermost atom lies at a depth of 0.0 Å for O, 1.0 Å for Ti and 1.1 Å for Sr", "note": "The lattice lengths are the unstrained crystal's, and the bare levels the strained film's.", "hse06_gap_eV": 3.34, "r2scan_rvv10_gap_without_spin_orbit_coupling_eV": 2.27, "spin_orbit_coupling_included": true, "bare_ionisation_energy_eV": 7.18, "bare_electron_affinity_eV": 3.84}, "fit": "2 cells of SrTiO₃(110) on 3 of GaN(110), with [1-10] along [1-1-2], in 42.9 Å² and 142 atoms; the film is strained by −0.2% and −0.2% in the plane and +0.2% along its normal", "values": {"valence_offset_eV": -1.36, "conduction_offset_eV": -1.03, "work_of_separation_J_per_m2": 1.52, "shortest_distance_across_A": 1.85, "interface_dipole_eV": -0.85, "alignment": "staggered (type II), with the lower conduction edge in SrTiO₃ and the higher valence edge in GaN"}, "standard_errors": {}, "definitions": {"valence_offset_eV": "The film's valence edge less the substrate's.", "conduction_offset_eV": "The film's conduction edge less the substrate's.", "work_of_separation_J_per_m2": "The energy to part the interface into two relaxed slabs, with the film still strained.", "shortest_distance_across_A": "The shortest distance between an atom of the substrate and one of the film.", "interface_dipole_eV": "How far joining raises the film's levels against the substrate's, from where a common vacuum level puts them."}, "search": ["the learned potential PET-MAD, with D3's dispersion, relaxed 32 placings, and has a work of separation of 1.50 J/m² for this one", "GaN ends, before relaxing and in one cell of its face, in GaN, GaN at 1.6 Å", "SrTiO₃ ends, before relaxing and in one cell of its face, in O, SrTiO at 1.4 Å, O₂ at 2.8 Å (the cut goes through a plane of O₂, and leaves it partly filled, with O)"], "other_endings": [], "bonding": "shortest distance across 1.85 Å (O–Ga, the film's atom first); contacts within 1.17 times their covalent radii and 0.7 Å of both atoms' shortest: O–Ga 7.0 per nm² at 1.85–2.05 Å, Ti–N 2.3 per nm² at 2.05 Å, Sr–N 4.7 per nm² at 2.63–2.85 Å", "structure": {"cell_A": [[3.18, 4.497, 0.0], [-6.359, 4.497, 0.0], [0.0, 0.0, 51.2]], "symbols": "Ga N Ga N Ga N Ga N Ga N Ga N Ga N Ga N Ga N Ga N Ga N Ga N Ga N Ga N Ga N Ga N Ga N Ga N Ga N Ga N Ga N Ga N Ga N Ga N Ga N Ga N Ga N Ga N Ga N Ga N Ga N Ga N Ga N Ga N Ga N Ga N O Sr Ti O O O Sr Ti O O O Sr Ti O O O Sr Ti O O O Sr Ti O O O Sr Ti O O O Sr Ti O O O Sr Ti O O O Sr Ti O O O Sr Ti O O O Sr Ti O O O Sr Ti O O O Sr Ti O O O Sr Ti O O", "substrate_atoms": 72, "positions_from_the_learned_potential_A": [[-1.59, 6.96, 7.03], [-3.18, 3.36, 6.8], [-3.18, 4.51, 8.36], [-1.59, 5.61, 8.4], [-1.59, 6.75, 10.01], [-3.18, 7.88, 9.98], [-3.18, 4.5, 11.57], [-1.59, 5.62, 11.57], [-1.59, 6.74, 13.16], [-3.18, 7.87, 13.16], [-0.0, 4.5, 14.75], [-1.59, 5.62, 14.75], [-1.59, 6.74, 16.34], [-3.18, 3.37, 16.34], [-3.18, 4.5, 17.93], [-1.59, 5.62, 17.93], [-1.59, 6.76, 19.5], [-3.19, 7.86, 19.51], [-3.16, 4.51, 21.1], [-1.57, 5.63, 21.06], [-1.59, 6.81, 22.62], [-3.24, 7.81, 22.62], [-3.07, 4.61, 24.2], [-1.59, 5.76, 24.14], [1.59, 2.47, 7.03], [-3.18, 7.86, 6.8], [0.0, 0.02, 8.36], [-4.77, 5.61, 8.4], [1.59, 2.26, 10.01], [0.0, 3.38, 9.98], [0.0, 0.0, 11.57], [-4.77, 5.62, 11.57], [1.59, 2.25, 13.16], [0.0, 3.37, 13.16], [-3.18, 4.5, 14.75], [-4.77, 5.62, 14.75], [1.59, 2.25, 16.34], [-3.18, 7.87, 16.34], [0.0, 0.0, 17.93], [-4.77, 5.62, 17.93], [-4.77, 6.73, 19.54], [0.01, 3.36, 19.51], [3.14, 4.49, 21.08], [-4.79, 5.59, 21.14], [-4.81, 6.67, 22.78], [0.02, 3.37, 22.69], [3.08, 4.4, 24.17], [-4.84, 5.41, 24.41], [-1.59, 2.47, 7.03], [0.0, 3.36, 6.8], [0.0, 4.51, 8.36], [1.59, 5.61, 8.4], [-1.59, 2.26, 10.01], [-3.18, 3.38, 9.98], [-0.0, 4.5, 11.57], [-1.59, 1.12, 11.57], [-1.59, 2.25, 13.16], [-3.18, 3.37, 13.16], [3.18, 4.5, 14.75], [1.59, 5.62, 14.75], [-1.59, 2.25, 16.34], [-0.0, 3.37, 16.34], [-0.0, 4.5, 17.93], [-1.59, 1.12, 17.93], [-1.59, 2.25, 19.53], [-3.18, 3.38, 19.52], [0.01, 4.5, 21.09], [-1.6, 1.14, 21.12], [-1.55, 2.26, 22.76], [-3.14, 3.39, 22.7], [-0.01, 4.74, 24.06], [-1.54, 1.14, 24.32], [-0.44, 4.66, 44.4], [1.82, 4.47, 43.31], [-1.25, 3.51, 43.37], [0.09, 2.03, 43.5], [-2.3, 2.02, 42.07], [-0.71, 4.27, 41.82], [0.2, 2.19, 40.54], [0.22, 5.59, 40.59], [1.77, 4.4, 40.58], [-0.61, 4.41, 39.2], [-2.2, 2.16, 39.2], [1.78, 4.41, 37.81], [-1.4, 3.28, 37.81], [0.19, 2.16, 37.81], [-2.2, 2.16, 36.43], [-0.61, 4.41, 36.43], [0.19, 2.16, 35.05], [0.19, 5.53, 35.05], [1.78, 4.41, 35.05], [-0.61, 4.41, 33.67], [-2.2, 2.16, 33.67], [1.78, 4.41, 32.28], [-1.4, 3.28, 32.28], [0.19, 2.16, 32.28], [-2.12, 2.19, 30.81], [-0.53, 4.45, 30.97], [0.29, 2.14, 29.57], [0.15, 5.58, 29.6], [1.73, 4.36, 29.43], [-0.9, 4.35, 28.32], [-2.42, 2.1, 27.97], [1.8, 4.63, 26.98], [-1.39, 3.4, 26.89], [0.21, 2.06, 26.93], [-0.28, 4.25, 25.82], [-3.62, 6.9, 44.4], [-1.36, 6.72, 43.31], [-4.42, 5.76, 43.37], [-3.09, 4.28, 43.5], [-5.48, 4.27, 42.07], [-3.89, 6.51, 41.82], [-2.98, 4.43, 40.54], [-2.96, 7.83, 40.59], [-1.41, 6.64, 40.58], [-3.79, 6.66, 39.2], [-5.38, 4.41, 39.2], [-1.4, 6.66, 37.81], [-4.58, 5.53, 37.81], [-2.99, 4.41, 37.81], [-5.38, 4.41, 36.43], [-3.79, 6.66, 36.43], [-2.99, 4.41, 35.05], [-2.99, 7.78, 35.05], [-1.4, 6.66, 35.05], [-3.79, 6.66, 33.67], [-5.38, 4.41, 33.67], [-1.4, 6.66, 32.28], [-4.58, 5.53, 32.28], [-2.99, 4.41, 32.28], [-5.44, 4.4, 30.89], [-3.84, 6.61, 30.87], [-3.1, 4.47, 29.57], [-2.94, 7.8, 29.42], [-1.39, 6.65, 29.67], [-3.64, 6.48, 28.06], [-5.33, 4.26, 28.09], [-1.39, 6.71, 26.6], [-4.51, 6.02, 26.36], [-3.02, 4.24, 26.19], [-3.62, 7.47, 25.6]], "relaxed_positions_A": [[-1.59, 6.96, 7.03], [-3.18, 3.36, 6.8], [-3.18, 4.51, 8.36], [-1.59, 5.61, 8.4], [-1.59, 6.75, 10.01], [-3.18, 7.88, 9.98], [-3.18, 4.5, 11.57], [-1.59, 5.62, 11.57], [-1.59, 6.74, 13.16], [-3.18, 7.87, 13.16], [0.0, 4.5, 14.75], [-1.59, 5.62, 14.75], [-1.59, 6.74, 16.34], [-3.18, 3.37, 16.34], [-3.18, 4.5, 17.93], [-1.59, 5.62, 17.93], [-1.58, 6.75, 19.5], [-3.19, 7.86, 19.51], [-3.15, 4.51, 21.11], [-1.57, 5.63, 21.07], [-1.59, 6.82, 22.63], [-3.24, 7.82, 22.63], [-3.07, 4.62, 24.21], [-1.6, 5.77, 24.16], [1.59, 2.47, 7.03], [-3.18, 7.86, 6.8], [0.0, 0.02, 8.36], [-4.77, 5.61, 8.4], [1.59, 2.26, 10.01], [0.0, 3.38, 9.98], [0.0, 0.0, 11.57], [-4.77, 5.62, 11.57], [1.59, 2.25, 13.16], [0.0, 3.37, 13.16], [-3.18, 4.5, 14.75], [-4.77, 5.62, 14.75], [1.59, 2.25, 16.34], [-3.18, 7.87, 16.34], [0.0, 0.0, 17.93], [-4.77, 5.62, 17.93], [-4.77, 6.73, 19.54], [0.01, 3.37, 19.52], [3.14, 4.49, 21.08], [-4.79, 5.59, 21.15], [-4.81, 6.68, 22.78], [0.03, 3.37, 22.71], [3.07, 4.41, 24.18], [-4.84, 5.42, 24.42], [-1.59, 2.47, 7.03], [0.0, 3.36, 6.8], [0.0, 4.51, 8.36], [1.59, 5.61, 8.4], [-1.59, 2.26, 10.01], [-3.18, 3.38, 9.98], [0.0, 4.5, 11.57], [-1.59, 1.12, 11.57], [-1.59, 2.25, 13.16], [-3.18, 3.37, 13.16], [3.18, 4.5, 14.75], [1.59, 5.62, 14.75], [-1.59, 2.25, 16.34], [0.0, 3.37, 16.34], [0.0, 4.5, 17.93], [-1.59, 1.12, 17.93], [-1.59, 2.25, 19.52], [-3.18, 3.38, 19.52], [0.01, 4.5, 21.09], [-1.59, 1.15, 21.12], [-1.55, 2.26, 22.76], [-3.14, 3.39, 22.71], [-0.01, 4.75, 24.07], [-1.54, 1.16, 24.34], [-0.44, 4.64, 44.4], [1.82, 4.46, 43.31], [-1.25, 3.49, 43.37], [0.09, 2.02, 43.5], [-2.3, 2.01, 42.08], [-0.71, 4.25, 41.82], [0.2, 2.17, 40.54], [0.22, 5.57, 40.59], [1.76, 4.38, 40.58], [-0.61, 4.4, 39.2], [-2.2, 2.15, 39.2], [1.77, 4.4, 37.81], [-1.41, 3.27, 37.81], [0.18, 2.15, 37.81], [-2.2, 2.15, 36.43], [-0.61, 4.4, 36.43], [0.18, 2.15, 35.05], [0.18, 5.52, 35.05], [1.77, 4.4, 35.05], [-0.61, 4.4, 33.67], [-2.2, 2.15, 33.67], [1.77, 4.4, 32.28], [-1.41, 3.27, 32.28], [0.18, 2.15, 32.28], [-2.12, 2.17, 30.83], [-0.54, 4.43, 30.98], [0.28, 2.13, 29.57], [0.15, 5.57, 29.59], [1.72, 4.35, 29.44], [-0.9, 4.35, 28.33], [-2.41, 2.1, 27.99], [1.81, 4.63, 26.99], [-1.37, 3.39, 26.89], [0.21, 2.06, 26.93], [-0.27, 4.26, 25.83], [-3.62, 6.89, 44.4], [-1.36, 6.71, 43.31], [-4.43, 5.74, 43.37], [-3.09, 4.27, 43.5], [-5.48, 4.26, 42.08], [-3.89, 6.5, 41.82], [-2.98, 4.42, 40.54], [-2.96, 7.82, 40.59], [-1.42, 6.63, 40.58], [-3.79, 6.64, 39.2], [-5.38, 4.4, 39.2], [-1.41, 6.64, 37.81], [-4.59, 5.52, 37.81], [-3.0, 4.4, 37.81], [-5.38, 4.4, 36.43], [-3.79, 6.64, 36.43], [-3.0, 4.4, 35.05], [-3.0, 7.77, 35.05], [-1.41, 6.64, 35.05], [-3.79, 6.64, 33.67], [-5.38, 4.4, 33.67], [-1.41, 6.64, 32.28], [-4.59, 5.52, 32.28], [-3.0, 4.4, 32.28], [-5.44, 4.39, 30.9], [-3.84, 6.6, 30.88], [-3.11, 4.45, 29.56], [-2.95, 7.78, 29.42], [-1.39, 6.64, 29.68], [-3.64, 6.48, 28.07], [-5.33, 4.25, 28.1], [-1.39, 6.7, 26.61], [-4.5, 6.02, 26.36], [-3.01, 4.22, 26.18], [-3.61, 7.47, 25.6]], "largest_force_eV_per_A": 0.037}, "notes_on_the_results": {"warnings": ["SrTiO₃'s bare levels, and so the dipole, are those of its partly filled plane, and may be far from a real surface's. So may the line-up, where the crystals hardly bond."]}, "run_times": ["structure search with the learned potential PET-MAD and D3 (142 atoms): 304 s on 16 vCPUs (Intel Xeon).", "r²SCAN+rVV10 potentials and edges of a bulk crystal in our DFT code, 2 runs (2 to 5 atoms): 4 to 6 s each on 16 vCPUs (AMD EPYC).", "HSE06 band edges of a bulk crystal in our DFT code, 2 runs (2 to 5 atoms): 4 to 5 s each on 16 vCPUs (AMD EPYC, Intel Xeon).", "r²SCAN+rVV10 relaxation of a slab in our DFT code, 3 runs (70 to 142 atoms): 65 to 359 s each on 16 vCPUs (AMD EPYC).", "r²SCAN+rVV10 single point of a slab in our DFT code, 3 runs (70 to 142 atoms): 34 to 165 s each on 16 vCPUs (AMD EPYC)."]}